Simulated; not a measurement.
{"subject": "a clean grain boundary", "material": "WSi2 (C11b)", "boundary": "(102)[010] symmetric tilt boundary", "method": "Plane-wave PAW DFT in our DFT code, at 0 K, without vibrations or spin–orbit coupling. The cell is a periodic bicrystal of 60 atoms, with two equivalent boundaries about 13 Å apart. r²SCAN relaxed its atoms (to 0.01 eV/Å, from a shaken start in place of the program's test for saddles) and its third vector, with the other two held at r²SCAN's bulk lattice. The boundary's energy is the bicrystal's excess over the perfect crystal, on the same k-points in the plane. The work of separation is the energy to part one boundary into two faces in the same repeat, so it has no plastic work and no larger reconstruction. The faces are as the cut leaves them, and may keep part of the boundary. r²SCAN relaxed the faces on a coarser mesh, and their energy is on the bicrystal's. The values in PBEsol and RPBE are single points on r²SCAN's structures, scaled evenly to each method's own bulk volume. The bicrystal's mesh has 112 k-points, a Gaussian smearing of 0.15 eV is extrapolated to none, and the smooth cutoff's middle is 450 eV in r²SCAN, 450 eV in PBEsol and 450 eV in RPBE. The search for lower electronic states was on for these energies.", "search": "Potentials only proposed the structures. 5,194 trials, many with annealing, varied the grains' slide and the boundary's number of atoms, in repeats of up to 2 coincidence cells, at the crystal's own composition. Most ran on the learned potential NEP89, and the learned potential PET-MAD ranked the best. The first two searches, which were independent, ended on the same energy. r²SCAN relaxed 4 candidates, and this is the lowest that ended soundly, or the simplest within 0.003 J/m² plus 0.7% of it. The cut is the weakest that the potential found among 38 flat and wavy ones.", "lab_check": "Our energies of conducting compounds' boundaries have no lab check, as we found no usable measurement.", "our_tests": "These are of samples from all our crystals. Of 62 boundaries searched again, about three times as long and from other seeds, 4 fell by 3 to 5% in energy and no other by over 1%. In 30, grains 1.7 times as thick changed the energy by 1.3% on average (at most 6.5%), and the excess volume by 0.03 Å (10% of its mean). Relaxing 13 again, with no symmetry and the program's own tolerances and test for saddles, left 12 within 0.5%, while one grain of the other transformed. On six, VASP's r²SCAN was within 3% of our DFT code's in the work of separation, and in the energy within 4%, or 0.003 J/m² for a twin of 0.02.", "doubts": ["Its work of separation is an upper bound, as a larger repeat or a further search may find a weaker cut.", "Some of these results are doubtful; see the notes after them."], "geometry": {"relation": "The upper grain is the lower one turned by 180° about the boundary's normal.", "disorientation_deg": 79, "lower_grain's_directions": {"x": "[010]", "y": "[-201]"}, "r²SCAN_lattice_constants_A": [3.212, 3.212, 7.804], "in_series": ["symmetric tilt about [010], at 101° (the tilt angle, which is 0° on (001))", "twins by 180° about the boundary's normal"]}, "boundary_energy_J_m2": {"r²SCAN": 1.955, "PBEsol": 2.029, "RPBE": 1.751}, "work_of_separation_J_m2": {"r²SCAN": 3.05, "PBEsol": 3.24, "RPBE": 2.56}, "agreement": "The methods agree on the sign of the boundary's energy, and span 14% of r²SCAN's value. The methods agree on the sign of the work of separation, and span 22% of r²SCAN's value.", "r²SCAN_form": {"about": "A bond joins unlike atoms within 3.27 Å, so any between like atoms go uncounted. An atom is disturbed if its nearest shells, of twelve or more atoms, lie, as a root mean square, over a tenth of the shortest bond from their places in either grain. A hole's radius is the distance from its middle to the nearest nucleus. Counts are for one boundary.", "excess_volume_A3_per_A2": 0.4, "repeat_in_coincidence_cells": 1, "repeat's_area_A2": 32.5, "the_boundary's_plane_is": "no mirror or glide plane", "disturbed_atoms_per_nm2": 52.4, "net_bonds_missing_per_nm2": 18.5, "bonds_cut_in_separation_per_nm2": 21.6, "shortest_distances_A": {"bicrystal": {"Si–Si": 2.25, "Si–W": 2.46, "W–W": 3.02}, "bulk": {"Si–Si": 2.58, "Si–W": 2.61, "W–W": 3.21}}, "roomiest_hole's_radius_A": {"bicrystal": 2.14, "bulk": 1.74}}, "r²SCAN_sites": {"about": "The 12 most disturbed of the boundary's unlike sites, and then the bulk's.", "columns": ["element", "height_over_the_boundary_A", "in_each_repeat", "bonds", "shortest_bond_A", "mean_bond_A", "voronoi_volume_A3", "bader_charge_e"], "rows": [["Si", -0.47, 1, 3, 2.53, 2.66, 16.6, 0.05], ["Si", 0.82, 1, 3, 2.6, 2.63, 13.4, -0.47], ["Si", -0.55, 1, 4, 2.48, 2.54, 15.6, -0.06], ["Si", -0.33, 1, 4, 2.46, 2.5, 13.0, -0.04], ["W", -0.31, 1, 9, 2.5, 2.6, 14.3, 0.16], ["W", -1.94, 1, 8, 2.46, 2.51, 13.1, 0.09], ["W", 1.19, 1, 9, 2.55, 2.59, 14.1, 0.33], ["W", 2.34, 1, 10, 2.58, 2.65, 14.2, 0.26], ["Si", 2.97, 1, 5, 2.51, 2.61, 13.2, 0.0], ["W", -3.04, 1, 8, 2.53, 2.57, 14.5, 0.17], ["Si", -3.29, 1, 5, 2.55, 2.63, 16.0, -0.11], ["Si", -2.43, 1, 5, 2.56, 2.65, 14.7, -0.11], ["W", "bulk", null, 10, 2.61, 2.61, 13.4, 0.1], ["Si", "bulk", null, 5, 2.61, 2.61, 13.4, -0.05]]}, "r²SCAN_other_forms": [{"repeat_in_coincidence_cells": 2, "boundary_energy_J_m2": 2.076, "excess_volume_A3_per_A2": 0.42}, {"repeat_in_coincidence_cells": 1, "boundary_energy_J_m2": 2.091, "excess_volume_A3_per_A2": 0.38}], "r²SCAN_structure": {"about": "The relaxed bicrystal, in Cartesian Å. One boundary lies at z = 12.80, and the other at about 0.", "cell": [[3.212, 0.0, 0.0], [0.0, 10.107, 0.0], [0.0, 0.0, 25.6]], "atoms": ["Si 1.61 6.67 0.82", "W 1.61 4.10 1.19", "Si 0.00 2.06 1.53", "Si 1.61 10.05 1.77", "W 0.00 8.11 2.34", "Si 1.61 6.02 2.97", "Si 0.00 4.07 3.18", "W 1.61 2.04 3.58", "Si 0.00 0.02 3.95", "Si 1.61 8.13 4.40", "W 0.00 6.07 4.89", "Si 1.61 4.04 5.29", "Si 0.00 2.02 5.65", "W 1.61 0.02 6.06", "Si 0.00 8.13 6.50", "Si 1.61 6.08 6.94", "W 0.00 4.05 7.34", "Si 1.61 2.04 7.76", "Si 0.00 0.02 8.19", "W 1.61 8.14 8.54", "Si 0.00 6.07 8.94", "Si 1.61 4.04 9.51", "W 0.00 2.01 9.76", "Si 1.61 0.11 10.37", "Si 0.00 8.15 10.59", "W 1.61 6.20 10.86", "Si 0.00 4.92 12.25", "Si 0.00 2.39 12.33", "Si 1.61 8.06 12.47", "W 0.00 9.97 12.49", "Si 1.61 3.44 13.62", "W 1.61 6.01 13.99", "Si 0.00 8.04 14.33", "Si 1.61 0.06 14.57", "W 0.00 2.00 15.14", "Si 1.61 4.09 15.77", "Si 0.00 6.04 15.98", "W 1.61 8.07 16.38", "Si 0.00 10.08 16.75", "Si 1.61 1.98 17.20", "W 0.00 4.03 17.69", "Si 1.61 6.07 18.09", "Si 0.00 8.09 18.45", "W 1.61 10.08 18.86", "Si 0.00 1.98 19.30", "Si 1.61 4.03 19.74", "W 0.00 6.06 20.14", "Si 1.61 8.06 20.56", "Si 0.00 10.08 20.99", "W 1.61 1.97 21.34", "Si 0.00 4.04 21.74", "Si 1.61 6.06 22.31", "W 0.00 8.10 22.56", "Si 1.61 10.00 23.17", "Si 0.00 1.96 23.39", "W 1.61 3.91 23.66", "Si 0.00 5.19 25.05", "Si 0.00 7.72 25.13", "Si 1.61 2.05 25.27", "W 0.00 0.14 25.29"]}, "notes_on_the_results": {"doubts": ["Few or none of the search's random starts led straight to this form, so a lower one may well exist."]}, "run_times": ["search for the boundary's low forms, on the learned potential NEP89 (in LAMMPS) and the learned potential PET-MAD, 4 runs: 887 to 995 s each on 16 vCPUs (AMD EPYC, Intel Xeon).", "r²SCAN relaxation of the bulk, in our DFT code (3 atoms): 136 s on 16 vCPUs (AMD EPYC).", "r²SCAN relaxation of one form of the boundary, with single points of it and of the perfect crystal, in our DFT code, 4 runs (60 to 120 atoms): 94 to 194 s each on 16 vCPUs (AMD EPYC).", "r²SCAN single points of the bicrystal and the perfect crystal, in our DFT code, 2 runs (60 atoms): 190 to 252 s each on 16 vCPUs (AMD EPYC).", "search for the weakest cut, on the learned potential PET-MAD (60 atoms): 60 s on 16 vCPUs (AMD EPYC).", "r²SCAN relaxation and single point of the cleaved cell, in our DFT code (60 atoms): 461 s on 16 vCPUs (AMD EPYC).", "PBEsol relaxation of the bulk, in our DFT code (3 atoms): 106 s on 16 vCPUs (AMD EPYC).", "PBEsol single points of the bicrystal and the perfect crystal, in our DFT code (60 atoms): 102 s on 16 vCPUs (AMD EPYC).", "PBEsol single point of the cleaved cell, in our DFT code (60 atoms): 149 s on 16 vCPUs (AMD EPYC).", "RPBE relaxation of the bulk, in our DFT code (3 atoms): 105 s on 16 vCPUs (AMD EPYC).", "RPBE single points of the bicrystal and the perfect crystal, in our DFT code (60 atoms): 111 s on 16 vCPUs (AMD EPYC).", "RPBE single point of the cleaved cell, in our DFT code (60 atoms): 155 s on 16 vCPUs (AMD EPYC).", "r²SCAN single points of the bicrystal and the perfect crystal, in our DFT code (120 atoms): 230 s on 32 vCPUs (AMD EPYC)."]}